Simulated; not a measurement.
{"series": "The ideal strength of LiNbO3-type crystals in uniaxial strain normal to (1 0 -1 0)", "what_changes": "the crystal", "about": "These values are gathered from the members' own records, and the series may have further members that aren't given here. A pair of members is compared in the methods that have both. The methods disagree on it if two put it in opposite orders, each by more than any stated margin, and it's otherwise too close to tell if one is within that margin. Signs are counted likewise. A percentage is null where the mean size is within the margin. Agreement between methods doesn't show that they're right.", "quantities": [{"quantity": "the peak stress, in GPa", "methods_and_checks": ["The ideal strength is the first peak of the true stress against the engineering strain, along a path that keeps the cell's periodicity and the symmetry that the load leaves. It is an upper bound for a crystal with no defects, and real ones usually fail far below it. Each functional followed its own path in VASP 6.6.1 (a patched build), but any value of HSE06's is an estimate from a single point. Values of this sort haven't been checked against measurements."], "members": [{"member": "LiNbO3-type LiNbO3", "note": "The functionals peak at very different strains, so they may not fail in the same way.", "r2SCAN": 10.0, "PBEsol": 9.61, "RPBE": 4.28, "HSE06": 8.77}, {"member": "LiNbO3-type LiTaO3", "r2SCAN": 13.2, "PBEsol": 12.6, "RPBE": 6.82, "HSE06": 11.0}], "agreement": {"margin": 0.2, "all methods": {"on_each_member's_sign": {"agree": 2, "disagree": 0}, "on_each_pair's_order": {"agree": 1, "disagree": 0}}, "PBEsol against r2SCAN": {"on_each_member's_sign": {"agree": 2, "disagree": 0}, "on_each_pair's_order": {"agree": 1, "disagree": 0}, "mean_difference": -0.495, "mean_absolute_difference_as_percent_of_the_mean_size": 4.3, "mean_absolute_difference_in_changes_between_members_as_percent_of_their_mean_size": 6.6}, "RPBE against r2SCAN": {"on_each_member's_sign": {"agree": 2, "disagree": 0}, "on_each_pair's_order": {"agree": 1, "disagree": 0}, "mean_difference": -6.05, "mean_absolute_difference_as_percent_of_the_mean_size": 52.2, "mean_absolute_difference_in_changes_between_members_as_percent_of_their_mean_size": 20.6}, "HSE06 against r2SCAN": {"on_each_member's_sign": {"agree": 2, "disagree": 0}, "on_each_pair's_order": {"agree": 1, "disagree": 0}, "mean_difference": -1.71, "mean_absolute_difference_as_percent_of_the_mean_size": 14.8, "mean_absolute_difference_in_changes_between_members_as_percent_of_their_mean_size": 30.3}}}, {"quantity": "the strain at the peak, in per cent", "methods_and_checks": ["The ideal strength is the first peak of the true stress against the engineering strain, along a path that keeps the cell's periodicity and the symmetry that the load leaves. It is an upper bound for a crystal with no defects, and real ones usually fail far below it. Each functional followed its own path in VASP 6.6.1 (a patched build), but any value of HSE06's is an estimate from a single point. Values of this sort haven't been checked against measurements."], "members": [{"member": "LiNbO3-type LiNbO3", "note": "The functionals peak at very different strains, so they may not fail in the same way.", "r2SCAN": 7.5, "PBEsol": 8.1, "RPBE": 4.5}, {"member": "LiNbO3-type LiTaO3", "r2SCAN": 9.0, "PBEsol": 8.2, "RPBE": 6.0}], "agreement": {"margin": 2.0, "all methods": {"on_each_member's_sign": {"agree": 2, "disagree": 0}, "on_each_pair's_order": {"agree": 0, "disagree": 0, "too_close_to_tell": 1}}, "PBEsol against r2SCAN": {"on_each_member's_sign": {"agree": 2, "disagree": 0}, "on_each_pair's_order": {"agree": 0, "disagree": 0, "too_close_to_tell": 1}, "mean_difference": -0.1, "mean_absolute_difference_as_percent_of_the_mean_size": 8.5, "mean_absolute_difference_in_changes_between_members_as_percent_of_their_mean_size": null}, "RPBE against r2SCAN": {"on_each_member's_sign": {"agree": 2, "disagree": 0}, "on_each_pair's_order": {"agree": 0, "disagree": 0, "too_close_to_tell": 1}, "mean_difference": -3.0, "mean_absolute_difference_as_percent_of_the_mean_size": 36.4, "mean_absolute_difference_in_changes_between_members_as_percent_of_their_mean_size": null}}}]}